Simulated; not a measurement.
{"property": "wetting of a surface by a metal: the energies of its first pseudomorphic layers", "metal": "Ru", "substrate": "Cu(110)", "series": ["Whole layers on Cu(110), by the metal", "Whole layers of Ru, by the substrate"], "slab": "The slab was cut from the bulk crystal, and its lowest 3 atoms are held. Its cell has 11 atoms.", "method": "Plane-wave PAW DFT, with a dipole correction, a 19×13 k-mesh and 0.15 eV of Gaussian smearing, from which the energies are extrapolated to none. r²SCAN+rVV10 (cutoff 450 eV) chose the structures. PBEsol (420 eV), rev-vdW-DF2 (420 eV) and RPBE (420 eV) relaxed those again wherever they give a value, with no wider search. Each of these has its own lattice constant. In the DFT code each final energy had a search for lower electronic states with collinear spins, which doesn't try every magnetic order. There is no spin–orbit, zero-point or thermal term, and no vibrations were calculated. The free atom is in each method's lowest state, which needn't be the real atom's.", "search": "Each layer has one atom in the face's smallest cell. It was relaxed from each deep hollow of the best stack so far. The stacks of two and three were also built whole on the clean slab, with each layer in either of its two deepest places, and relaxed. Each method then relaxed the best again from a shifted start with no symmetry, while the other places may be saddles. The buried layer began as the first, with its atom and the substrate's top one swapped. The face's smallest cell allows nothing with a longer period, such as a slightly denser or looser layer, a dislocation, a ripple, or an alloy or antiferromagnetic order within a layer, any of which could lie lower. The clean face is unreconstructed too, which favours wetting where the real one reconstructs.", "definitions": "A layer's energy is the best stack's with it less the best without it, for each atom, over the unstrained bulk metal. If the first is negative, a whole layer is lower than large islands on this bare surface, so the metal wets it in equilibrium. If it's positive, this pseudomorphic layer alone doesn't wet.", "known_errors": "This method missed our own mark against measurements. In r²SCAN+rVV10 the first layer's sign gave the observed growth in 29 of 35 pairs, and wrongly said 'wets' in 1 and 'does not wet' in 5, while guessing that metals alone are wetted gets 29. Most of the latter misses are cobalt's. Real growth needn't be in equilibrium, and no nitride or carbide was among those pairs. On twelve of their own faces, metals' layers, which should be zero, were within 0.04 eV of it (about 1% of their cohesive energies). The smallest cell can hold a layer that isn't stable. ", "layers'_energies_over_the_bulk_metal_eV": {"layer 1": {"r²SCAN+rVV10": 1.42, "PBEsol": 1.48, "rev-vdW-DF2": 1.48, "RPBE": 1.43}, "layer 2": {"r²SCAN+rVV10": -0.06, "PBEsol": -0.1, "rev-vdW-DF2": -0.14, "RPBE": -0.26}, "layer 3": {"r²SCAN+rVV10": 0.61, "PBEsol": 0.55, "rev-vdW-DF2": 0.51, "RPBE": 0.45}}, "agreement_on_the_sign": {"layer 1": "all 4 methods agree", "layer 2": "all 4 methods agree", "layer 3": "all 4 methods agree"}, "first_layer's_change_of_the_surface_energy_J_per_m2": {"r²SCAN+rVV10": 2.54, "PBEsol": 2.63, "rev-vdW-DF2": 2.58, "RPBE": 2.41}, "first_layer's_binding_against_free_atoms_eV": {"r²SCAN+rVV10": 5.25, "PBEsol": 6.29, "rev-vdW-DF2": 5.68, "RPBE": 4.54}, "first_layer_buried_under_the_substrate's_top_layer_over_lying_on_it_eV": {"r²SCAN+rVV10": -0.56, "PBEsol": -0.61, "rev-vdW-DF2": -0.61, "RPBE": -0.59}, "free_atom's_unpaired_electrons": {"r²SCAN+rVV10": 4.0, "PBEsol": 4.0, "rev-vdW-DF2": 4.0, "RPBE": 4.0}, "bulk_metal_cohesive_energy_eV": {"r²SCAN+rVV10": 6.67, "PBEsol": 7.77, "rev-vdW-DF2": 7.16, "RPBE": 5.98}, "in_r²SCAN+rVV10": {"surface_cell_ang": [[2.518, 0.0], [0.0, 3.561]], "bulk_metal": "hcp, with a = 2.697 Å and c = 4.253 Å", "principal_strains_of_the_layers_percent": {"against fcc (110) at the same volume per atom": [-5.5, -5.5]}, "clean_slab": {"work_function_eV": 4.39}, "with 1 layer": {"neighbours_beneath_from_the_first_layer_up": ["4 Cu at 2.55 Å and 1 Cu at 2.59 Å, and straight above Cu at a depth of 2.59 Å"], "bader_charges_from_the_first_layer_up_e": [-0.08], "Hirshfeld_moments_from_the_first_layer_up_muB": [0.68], "top_layer's_d_band_centre_within_-10_to_8_eV_of_the_Fermi_level_eV": -1.26, "work_function_eV": 4.91, "atoms_ang": ["Cu 0.000 0.000 2.000", "Cu 1.259 1.780 3.259", "Cu 0.000 0.000 4.518", "Cu 1.259 1.780 5.776", "Cu 0.000 0.000 7.036", "Cu 1.259 1.780 8.295", "Cu 0.000 0.000 9.553", "Cu 1.259 1.780 10.816", "Cu 0.000 0.000 12.068", "Cu 1.259 1.780 13.329", "Cu 0.000 0.000 14.608", "Ru 1.259 1.780 15.923"]}, "with 2 layers": {"neighbours_beneath_from_the_first_layer_up": ["4 Cu at 2.63 Å and 1 Cu at 2.68 Å, and straight above Cu at a depth of 2.68 Å", "4 Ru at 2.47 Å and 1 Cu at 2.64 Å, and straight above Cu at a depth of 2.64 Å"], "bader_charges_from_the_first_layer_up_e": [-0.03, -0.03], "Hirshfeld_moments_from_the_first_layer_up_muB": [0.0, 0.0], "top_layer's_d_band_centre_within_-10_to_8_eV_of_the_Fermi_level_eV": -1.59, "work_function_eV": 4.92, "atoms_ang": ["Cu 0.000 0.000 2.000", "Cu 1.259 1.780 3.259", "Cu 0.000 0.000 4.518", "Cu 1.259 1.780 5.776", "Cu 0.000 0.000 7.036", "Cu 1.259 1.780 8.292", "Cu 0.000 0.000 9.553", "Cu 1.259 1.780 10.810", "Cu 0.000 0.000 12.065", "Cu 1.259 1.780 13.340", "Cu 0.000 0.000 14.547", "Ru 1.259 1.780 16.020", "Ru 2.518 3.561 17.189"]}, "with 3 layers": {"neighbours_beneath_from_the_first_layer_up": ["4 Cu at 2.62 Å and 1 Cu at 2.68 Å, and straight above Cu at a depth of 2.68 Å", "4 Ru at 2.55 Å and 1 Cu at 2.78 Å, and straight above Cu at a depth of 2.78 Å", "4 Ru at 2.54 Å and 1 Ru at 2.63 Å, and straight above Ru at a depth of 2.63 Å"], "bader_charges_from_the_first_layer_up_e": [-0.03, 0.04, -0.04], "Hirshfeld_moments_from_the_first_layer_up_muB": [0.0, 0.0, 0.0], "top_layer's_d_band_centre_within_-10_to_8_eV_of_the_Fermi_level_eV": -1.58, "work_function_eV": 4.54, "atoms_ang": ["Cu 0.000 0.000 2.000", "Cu 1.259 1.780 3.259", "Cu 0.000 0.000 4.518", "Cu 1.259 1.780 5.773", "Cu -0.001 0.000 7.032", "Cu 1.258 1.780 8.286", "Cu -0.001 0.000 9.548", "Cu 1.258 1.780 10.803", "Cu -0.002 0.000 12.059", "Cu 1.257 1.780 13.329", "Cu -0.002 0.000 14.556", "Ru 1.256 1.780 16.013", "Ru 2.515 3.561 17.332", "Ru 3.774 5.341 18.644"]}, "with the buried layer": {"top_atoms_ang": ["Cu 0.000 0.000 12.095", "Cu 1.259 1.780 13.346", "Ru 0.000 0.000 14.776", "Cu 1.259 1.780 16.051"]}}, "run_times": ["r²SCAN+rVV10 relaxation of a bulk metal in the DFT code, 2 runs (1 to 2 atoms): 8 to 12 s each on 8 vCPUs (AMD EPYC).", "r²SCAN+rVV10 relaxation of a clean slab (11 atoms): 84 s on 16 vCPUs (AMD EPYC).", "r²SCAN+rVV10 relaxation of whole layers, with the search for lower states, in the DFT code, 16 runs (12 to 14 atoms): 208 to 2,272 s each on 8 vCPUs (AMD EPYC, Intel Xeon).", "r²SCAN+rVV10 relaxation of whole layers from a shifted start, with no symmetry, in the DFT code, 4 runs (12 to 14 atoms): 65 to 204 s each on 8 vCPUs (AMD EPYC).", "PBEsol relaxation of a bulk metal in the DFT code, 2 runs (1 to 2 atoms): 7 to 8 s each on 8 vCPUs (AMD EPYC).", "PBEsol relaxation of a clean slab (11 atoms): 15 s on 16 vCPUs (AMD EPYC).", "PBEsol relaxation of whole layers, with the search for lower states, in the DFT code, 4 runs (12 to 14 atoms): 70 to 94 s each on 8 vCPUs (AMD EPYC).", "PBEsol relaxation of whole layers from a shifted start, with no symmetry, in the DFT code, 4 runs (12 to 14 atoms): 43 to 58 s each on 8 vCPUs (AMD EPYC).", "rev-vdW-DF2 relaxation of a bulk metal in the DFT code, 2 runs (1 to 2 atoms): 8 to 9 s each on 8 vCPUs (AMD EPYC).", "rev-vdW-DF2 relaxation of a clean slab (11 atoms): 16 s on 16 vCPUs (AMD EPYC).", "rev-vdW-DF2 relaxation of whole layers, with the search for lower states, in the DFT code, 4 runs (12 to 14 atoms): 82 to 128 s each on 8 vCPUs (AMD EPYC).", "rev-vdW-DF2 relaxation of whole layers from a shifted start, with no symmetry, in the DFT code, 4 runs (12 to 14 atoms): 40 to 60 s each on 8 vCPUs (AMD EPYC).", "RPBE relaxation of a bulk metal in the DFT code, 2 runs (1 to 2 atoms): 6 to 8 s each on 8 vCPUs (AMD EPYC).", "RPBE relaxation of a clean slab (11 atoms): 14 s on 16 vCPUs (AMD EPYC).", "RPBE relaxation of whole layers, with the search for lower states, in the DFT code, 4 runs (12 to 14 atoms): 90 to 120 s each on 8 vCPUs (AMD EPYC).", "RPBE relaxation of whole layers from a shifted start, with no symmetry, in the DFT code, 4 runs (12 to 14 atoms): 41 to 74 s each on 8 vCPUs (AMD EPYC).", "r²SCAN+rVV10 single point of a clean slab, with the search for lower states, in the DFT code (11 atoms): 66 s on 16 vCPUs (AMD EPYC).", "r²SCAN+rVV10 states of a free atom in the DFT code (1 atoms): 40 s on 8 vCPUs (AMD EPYC).", "PBEsol single point of a clean slab, with the search for lower states, in the DFT code (11 atoms): 39 s on 16 vCPUs (AMD EPYC).", "PBEsol states of a free atom in the DFT code (1 atoms): 14 s on 8 vCPUs (AMD EPYC).", "rev-vdW-DF2 single point of a clean slab, with the search for lower states, in the DFT code (11 atoms): 42 s on 16 vCPUs (AMD EPYC).", "rev-vdW-DF2 states of a free atom in the DFT code (1 atoms): 24 s on 8 vCPUs (AMD EPYC).", "RPBE single point of a clean slab, with the search for lower states, in the DFT code (11 atoms): 42 s on 16 vCPUs (AMD EPYC).", "RPBE states of a free atom in the DFT code (1 atoms): 16 s on 8 vCPUs (AMD EPYC)."]}